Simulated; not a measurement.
{"material": "I-43d Bi₄Si₃O₁₂(110) on F-43m BeSe(110)", "family": "junctions of semiconductors and insulators", "design": {"substrate": "BeSe", "film": "Bi4Si3O12", "fit": 1}, "method": "One abrupt interface between two stoichiometric slabs in vacuum, at 0 K, with the film strained to the substrate. Indices are on the axes of each space group's standard setting. Each crystal was relaxed beforehand in r²SCAN+rVV10 in VASP. The learned potential PET-MAD ranked its faces and endings, and with D3 chose the arrangement, and but for magnetic metals and some other magnets set the film's thinning and inner displacements and each slab's far face, which DFT holds as they are. r²SCAN+rVV10 in our DFT code (PAW, 480 eV, dipole correction) relaxed up to 6 Å on each side of the interface, and the same atoms of each slab alone, for up to three pairs of endings. The values are those of the pair with the highest work of separation less the cost of its two cuts, which is the potential's less what the bare slabs gain in DFT. Band edges are those of the unstrained bulk crystals in HSE06, plus any spin–orbit shift, lined up by the atoms' potentials in each slab's middle, and followed to the interface along any field there. The spin–orbit shifts of Bi₄Si₃O₁₂ are HSE06's own, on that build. They're how far the whole zone's edges move, against the mean potential, when the coupling is turned on. The spin–orbit shifts of BeSe are from r²SCAN in VASP.", "check_against_measurements": {"summary": "The valence offsets were compared with published measurements on 103 pairs, whatever face was measured, and the conduction offsets on 40, many of them derived from measured gaps. They were 0.91 and 0.93 eV off (root mean square). Half of the valence offsets were within 0.38 eV, but 19 missed by over 1 eV, and the worst by 3.9 eV. Sorted afterwards, those with a face that is said to be made neutral by a partly filled plane, or with a warning of a field, did no better than predicting no change, and those with a gap of over 6 eV were about 1.2 eV off. The work and the dipole are unchecked. About a fifth of the library was added after this comparison: most of its magnets, ordered alloys and semimetals, every crystal of over 24 atoms, and those with Pr, Nd or a noble gas.", "properties": {"valence offset": {"bar": "missed, with a mean error in a change of 0.92 eV, against a bar of 0.35 and 1.76 for predicting no change", "least_change_taken_as_resolved": "0.95 eV"}, "conduction offset": {"bar": "missed, with a mean error in a change of 0.70 eV, against a bar of 0.35 and 1.42 for predicting no change", "least_change_taken_as_resolved": "0.95 eV"}}}, "known_limit": "Our DFT code often warns that a k-mesh, which is shifted off Γ, lacks the crystal's symmetry. For 107 bulk crystals with that warning, the HSE06 gaps were within 0.1 eV of VASP's. Its effect on the slabs is untested.", "warnings": ["Only those faces of Bi₄Si₃O₁₂ that have small cells were tried, so it may have one of lower energy.", "Nothing tests how far the two crystals would react in time, or whether this interface could be grown. Other faces, endings or oxygen contents can give very different values."], "caution": "Some of these results are doubtful; see the notes after them.", "substrate": {"formula": "BeSe", "space_group": "F-43m", "lattice_lengths_A": [5.156, 5.156, 5.156], "face": "(110)", "cells_in_the_ending": 1, "outer_planes_before_relaxing": "BeSe, BeSe at 1.8 Å", "on_the_relaxed_bare_face": "each element's outermost atom lies at a depth of 0.0 Å for Se and 0.5 Å for Be", "hse06_gap_eV": 3.34, "r2scan_rvv10_gap_without_spin_orbit_coupling_eV": 3.06, "spin_orbit_coupling_included": true, "bare_ionisation_energy_eV": 6.39, "bare_electron_affinity_eV": 3.05}, "film": {"formula": "Bi4Si3O12", "space_group": "I-43d", "lattice_lengths_A": [10.239, 10.239, 10.239], "face": "(110)", "cells_in_the_ending": 1, "outer_planes_before_relaxing": "O, Bi at 0.6 Å, O at 1.1 Å, BiSiO₂ at 1.7 Å (the cut goes through a plane of Bi₂, and leaves it partly filled, with Bi)", "on_the_relaxed_bare_face": "each element's outermost atom lies at a depth of 0.0 Å for O, 0.7 Å for Bi and 1.3 Å for Si", "note": "The lattice lengths are the unstrained crystal's, and the bare levels the strained film's.", "hse06_gap_eV": 4.69, "r2scan_rvv10_gap_without_spin_orbit_coupling_eV": 4.54, "spin_orbit_coupling_included": true, "bare_ionisation_energy_eV": 7.22, "bare_electron_affinity_eV": 2.53}, "fit": "1 cell of Bi₄Si₃O₁₂(110) on 4 of BeSe(110), with [1-1-1] along [1-1-1], in 75.2 Å² and 175 atoms; the film is strained by +0.7% and +0.7% in the plane and −0.2% along its normal", "values": {"valence_offset_eV": -2.22, "conduction_offset_eV": -0.86, "work_of_separation_J_per_m2": 0.78, "shortest_distance_across_A": 1.48, "interface_dipole_eV": -1.38, "alignment": "staggered (type II), with the lower conduction edge in Bi₄Si₃O₁₂ and the higher valence edge in BeSe"}, "standard_errors": {}, "definitions": {"valence_offset_eV": "The film's valence edge less the substrate's.", "conduction_offset_eV": "The film's conduction edge less the substrate's.", "work_of_separation_J_per_m2": "The energy to part the interface into two relaxed slabs, with the film still strained.", "shortest_distance_across_A": "The shortest distance between an atom of the substrate and one of the film.", "interface_dipole_eV": "How far joining raises the film's levels against the substrate's, from where a common vacuum level puts them."}, "search": ["the learned potential PET-MAD, with D3's dispersion, relaxed 32 placings, and has a work of separation of 0.86 J/m² for this one", "BeSe ends, before relaxing and in one cell of its face, in BeSe, BeSe at 1.8 Å", "Bi₄Si₃O₁₂ ends, before relaxing and in one cell of its face, in O, Bi at 0.6 Å, O at 1.1 Å, BiSiO₂ at 1.7 Å (the cut goes through a plane of Bi₂, and leaves it partly filled, with Bi)"], "other_endings": [], "bonding": "shortest distance across 1.48 Å (O–Be, the film's atom first); contacts within 1.17 times their covalent radii and 0.7 Å of both atoms' shortest: O–Be 2.7 per nm² at 1.48–1.60 Å, Bi–Se 4.0 per nm² at 2.99–3.10 Å", "structure": {"cell_A": [[7.291, 5.156, 0.0], [-7.291, 5.156, 0.0], [0.0, 0.0, 50.4]], "symbols": "Be Se Be Se Be Se Be Se Be Se Be Se Be Se Be Se Be Se Be Se Be Se Be Se Be Se Be Se Be Se Be Se Be Se Be Se Be Se Be Se Be Se Be Se Be Se Be Se Be Se Be Se Be Se Be Se Be Se Be Se Be Se Be Se Be Se Be Se Be Se Be Se Be Se Be Se Be Se Be Se O Bi O Si O O Bi O O Si O O Bi O O Si O O Bi Bi O O Si O O Bi O O Si O O Bi O O Si O O Bi Bi O O Si O O Bi O O Si O O Bi O O Si O O Bi Bi O O Si O O Bi O O Si O O Bi O O Si O O Bi Bi O O Si O O Bi O O Si O O Bi O O Si O Bi O", "substrate_atoms": 80, "positions_from_the_learned_potential_A": [[-1.82, 7.36, 7.52], [-3.64, 6.36, 6.97], [-3.64, 5.17, 8.85], [5.47, 3.87, 8.91], [-1.82, 7.73, 10.74], [-3.64, 6.44, 10.72], [-3.65, 5.16, 12.54], [5.47, 3.87, 12.54], [-1.82, 7.73, 14.36], [-3.65, 6.44, 14.36], [-3.65, 5.16, 16.19], [5.47, 3.87, 16.19], [-1.82, 7.73, 18.01], [-3.65, 6.44, 18.01], [-3.66, 5.19, 19.91], [-1.83, 9.0, 19.82], [-1.89, 7.69, 21.67], [-3.65, 6.38, 21.83], [-3.61, 4.86, 23.89], [5.44, 3.91, 23.4], [1.82, 2.21, 7.52], [0.0, 1.21, 6.97], [0.0, 0.01, 8.85], [1.82, 3.87, 8.91], [1.82, 2.57, 10.74], [0.0, 1.28, 10.72], [0.0, 0.0, 12.54], [1.82, 3.87, 12.54], [1.82, 2.58, 14.36], [0.0, 1.29, 14.36], [0.0, 0.0, 16.19], [1.82, 3.87, 16.19], [1.82, 2.58, 18.01], [0.0, 1.29, 18.01], [0.01, 10.29, 19.8], [1.83, 3.85, 19.83], [1.86, 2.55, 21.7], [0.04, 1.29, 21.54], [-0.04, 0.16, 23.45], [1.86, 3.82, 23.58], [1.82, 7.36, 7.52], [0.0, 6.36, 6.97], [0.0, 5.17, 8.85], [-5.47, 3.87, 8.91], [1.82, 7.73, 10.74], [0.0, 6.44, 10.72], [0.0, 5.16, 12.54], [-5.47, 3.87, 12.54], [1.82, 7.73, 14.36], [0.0, 6.44, 14.36], [0.0, 5.16, 16.19], [-5.47, 3.87, 16.19], [1.82, 7.73, 18.01], [0.0, 6.44, 18.01], [0.01, 5.15, 19.82], [1.82, 9.02, 19.83], [1.78, 7.76, 21.68], [-0.02, 6.44, 21.65], [0.04, 4.79, 23.06], [1.73, 8.94, 23.53], [-1.82, 2.21, 7.52], [3.65, 6.36, 6.97], [3.65, 5.17, 8.85], [-1.82, 3.87, 8.91], [-1.82, 2.57, 10.74], [3.65, 6.44, 10.72], [3.65, 5.16, 12.54], [-1.82, 3.87, 12.54], [-1.82, 2.58, 14.36], [3.65, 6.44, 14.36], [3.65, 5.16, 16.19], [-1.82, 3.87, 16.19], [-1.82, 2.58, 18.01], [3.65, 6.44, 18.01], [3.64, 5.14, 19.79], [-1.83, 3.89, 19.79], [-1.77, 2.56, 21.56], [3.63, 6.5, 21.58], [3.6, 4.8, 22.89], [-1.76, 3.71, 23.4], [2.8, 6.48, 43.43], [-2.59, 2.48, 42.7], [-2.44, 4.55, 42.45], [1.9, 6.86, 42.15], [0.58, 7.78, 42.28], [3.04, 7.81, 41.37], [2.61, 3.37, 41.8], [-3.95, 6.58, 41.54], [0.06, 0.3, 41.32], [-2.76, 5.53, 41.2], [1.57, 5.54, 41.22], [-1.4, 6.33, 40.76], [-0.63, 8.54, 40.77], [-1.7, 2.19, 40.63], [0.82, 2.91, 40.79], [-0.16, 1.61, 40.42], [3.76, 3.83, 40.1], [-3.19, 4.73, 39.82], [-3.52, 2.65, 39.23], [0.22, 5.16, 39.53], [0.51, 7.44, 39.04], [0.19, 1.29, 38.86], [3.62, 4.42, 38.58], [4.74, 5.58, 38.37], [2.14, 5.06, 38.34], [-4.55, 6.17, 38.31], [-5.12, 4.06, 38.04], [-1.96, 3.18, 37.79], [0.88, 8.3, 37.66], [3.83, 3.2, 37.51], [-0.39, 9.19, 37.24], [-0.93, 0.99, 37.04], [-0.35, 5.04, 36.99], [-2.9, 5.65, 36.97], [-1.84, 4.42, 36.77], [1.58, 1.24, 36.45], [1.33, 7.39, 36.38], [1.51, 5.27, 35.86], [-2.13, 7.85, 35.86], [4.97, 4.81, 35.35], [-2.06, 3.81, 35.27], [1.81, 1.85, 34.96], [0.74, 3.07, 34.76], [3.3, 2.46, 34.73], [-4.58, 3.57, 34.68], [3.25, 6.61, 34.49], [0.18, 5.77, 34.22], [4.54, 5.71, 34.06], [-5.68, 5.78, 33.9], [-1.46, 1.46, 33.63], [-0.93, 3.57, 33.43], [-1.51, 7.62, 33.39], [1.04, 8.22, 33.36], [-0.02, 7.0, 33.16], [-3.43, 3.81, 32.84], [4.11, 4.81, 32.77], [-3.37, 7.85, 32.25], [-7.02, 5.27, 32.25], [0.47, 2.23, 31.74], [0.21, 6.38, 31.66], [-3.67, 4.42, 31.35], [-2.6, 5.64, 31.14], [-5.16, 5.05, 31.12], [2.72, 6.15, 31.07], [2.18, 4.04, 30.88], [-2.08, 8.32, 30.54], [0.89, 3.15, 30.47], [-3.51, 3.21, 30.27], [-0.4, 4.03, 30.01], [-0.95, 6.18, 29.83], [6.95, 4.97, 29.78], [4.43, 5.69, 29.8], [5.42, 4.43, 29.5], [1.69, 6.1, 29.12], [1.37, 2.25, 29.17], [-5.76, 5.11, 28.69], [-2.1, 2.79, 28.66], [-2.37, 4.86, 27.99], [5.12, 3.85, 28.0], [1.83, 6.94, 27.75], [0.6, 8.01, 27.81], [3.18, 7.91, 27.58], [2.27, 3.39, 27.46], [-4.22, 6.57, 27.23], [0.19, 0.4, 27.11], [-2.91, 5.72, 26.7], [1.98, 6.05, 26.41], [-1.73, 6.67, 26.18], [-0.89, 8.6, 26.33], [-1.86, 1.83, 26.44], [0.49, 2.98, 26.5], [-0.26, 1.6, 26.09], [-3.48, 4.8, 25.46], [3.57, 7.42, 25.4], [-0.06, 1.07, 24.61]], "relaxed_positions_A": [[-1.82, 7.36, 7.52], [-3.64, 6.36, 6.97], [-3.64, 5.17, 8.85], [5.47, 3.87, 8.91], [-1.82, 7.73, 10.74], [-3.64, 6.44, 10.72], [-3.65, 5.16, 12.54], [5.47, 3.87, 12.54], [-1.82, 7.73, 14.36], [-3.65, 6.44, 14.36], [-3.65, 5.16, 16.19], [5.47, 3.87, 16.19], [-1.82, 7.73, 18.01], [-3.65, 6.44, 18.01], [-3.66, 5.18, 19.91], [-1.83, 9.0, 19.84], [-1.89, 7.7, 21.69], [-3.66, 6.38, 21.84], [-3.6, 4.9, 23.85], [5.42, 3.94, 23.43], [1.82, 2.21, 7.52], [0.0, 1.21, 6.97], [0.0, 0.01, 8.85], [1.82, 3.87, 8.91], [1.82, 2.57, 10.74], [0.0, 1.28, 10.72], [0.0, 0.0, 12.54], [1.82, 3.87, 12.54], [1.82, 2.58, 14.36], [0.0, 1.29, 14.36], [0.0, 0.0, 16.19], [1.82, 3.87, 16.19], [1.82, 2.58, 18.01], [0.0, 1.29, 18.01], [0.0, 10.29, 19.8], [1.83, 3.85, 19.85], [1.86, 2.55, 21.71], [0.03, 1.3, 21.54], [-0.06, 0.2, 23.44], [1.86, 3.83, 23.62], [1.82, 7.36, 7.52], [0.0, 6.36, 6.97], [0.0, 5.17, 8.85], [-5.47, 3.87, 8.91], [1.82, 7.73, 10.74], [0.0, 6.44, 10.72], [0.0, 5.16, 12.54], [-5.47, 3.87, 12.54], [1.82, 7.73, 14.36], [0.0, 6.44, 14.36], [0.0, 5.16, 16.19], [-5.47, 3.87, 16.19], [1.82, 7.73, 18.01], [0.0, 6.44, 18.01], [0.0, 5.15, 19.82], [1.82, 9.02, 19.84], [1.77, 7.77, 21.69], [-0.02, 6.44, 21.67], [0.04, 4.81, 23.1], [1.71, 8.96, 23.55], [-1.82, 2.21, 7.52], [3.65, 6.36, 6.97], [3.65, 5.17, 8.85], [-1.82, 3.87, 8.91], [-1.82, 2.57, 10.74], [3.65, 6.44, 10.72], [3.65, 5.16, 12.54], [-1.82, 3.87, 12.54], [-1.82, 2.58, 14.36], [3.65, 6.44, 14.36], [3.65, 5.16, 16.19], [-1.82, 3.87, 16.19], [-1.82, 2.58, 18.01], [3.65, 6.44, 18.01], [3.64, 5.13, 19.79], [-1.83, 3.89, 19.8], [-1.77, 2.57, 21.57], [3.62, 6.5, 21.59], [3.58, 4.83, 22.91], [-1.76, 3.71, 23.41], [2.83, 6.5, 43.39], [-2.56, 2.5, 42.66], [-2.41, 4.57, 42.41], [1.93, 6.88, 42.11], [0.6, 7.8, 42.24], [3.07, 7.83, 41.33], [2.63, 3.39, 41.76], [-3.92, 6.59, 41.5], [0.08, 0.32, 41.28], [-2.74, 5.55, 41.16], [1.59, 5.56, 41.18], [-1.37, 6.35, 40.72], [-0.6, 8.56, 40.73], [-1.67, 2.21, 40.59], [0.84, 2.93, 40.75], [-0.13, 1.63, 40.38], [3.79, 3.85, 40.06], [-3.16, 4.75, 39.78], [-3.5, 2.67, 39.19], [0.24, 5.18, 39.49], [0.53, 7.46, 39.0], [0.22, 1.31, 38.82], [3.65, 4.44, 38.54], [4.76, 5.6, 38.33], [2.17, 5.08, 38.3], [-4.53, 6.19, 38.27], [-5.1, 4.08, 38.0], [-1.93, 3.2, 37.75], [0.91, 8.32, 37.62], [3.85, 3.21, 37.47], [-0.37, 9.21, 37.19], [-0.91, 1.01, 37.0], [-0.32, 5.06, 36.95], [-2.88, 5.66, 36.93], [-1.81, 4.44, 36.73], [1.6, 1.25, 36.41], [1.35, 7.4, 36.34], [1.54, 5.28, 35.82], [-2.1, 7.86, 35.82], [5.0, 4.83, 35.31], [-2.04, 3.83, 35.23], [1.83, 1.87, 34.92], [0.76, 3.09, 34.72], [3.32, 2.48, 34.69], [-4.55, 3.59, 34.64], [3.28, 6.63, 34.45], [0.2, 5.79, 34.18], [4.56, 5.73, 34.02], [-5.65, 5.8, 33.86], [-1.44, 1.48, 33.59], [-0.9, 3.59, 33.39], [-1.49, 7.64, 33.35], [1.07, 8.24, 33.32], [0.0, 7.02, 33.12], [-3.41, 3.83, 32.8], [4.14, 4.83, 32.72], [-3.34, 7.87, 32.21], [-6.99, 5.29, 32.21], [0.49, 2.25, 31.69], [0.23, 6.4, 31.62], [-3.64, 4.44, 31.31], [-2.58, 5.66, 31.1], [-5.13, 5.06, 31.08], [2.74, 6.17, 31.03], [2.21, 4.05, 30.84], [-2.05, 8.35, 30.52], [0.92, 3.17, 30.43], [-3.49, 3.22, 30.25], [-0.38, 4.06, 29.98], [-0.93, 6.19, 29.78], [6.98, 4.99, 29.76], [4.46, 5.71, 29.77], [5.45, 4.45, 29.48], [1.71, 6.11, 29.11], [1.39, 2.27, 29.13], [-5.74, 5.15, 28.63], [-2.1, 2.81, 28.6], [-2.39, 4.88, 27.99], [5.16, 3.88, 27.98], [1.85, 6.95, 27.73], [0.62, 8.02, 27.8], [3.19, 7.93, 27.55], [2.28, 3.42, 27.39], [-4.21, 6.61, 27.18], [0.19, 0.43, 27.08], [-2.9, 5.74, 26.67], [1.99, 6.03, 26.41], [-1.69, 6.67, 26.2], [-0.86, 8.61, 26.3], [-1.87, 1.82, 26.41], [0.44, 3.02, 26.53], [-0.26, 1.63, 26.07], [-3.47, 4.81, 25.45], [3.57, 7.44, 25.34], [-0.03, 1.12, 24.6]], "largest_force_eV_per_A": 0.057}, "notes_on_the_results": {"warnings": ["Bi₄Si₃O₁₂'s bare levels, and so the dipole, are those of its partly filled plane, and may be far from a real surface's. So may the line-up, where the crystals hardly bond.", "Alone, the slab of Bi₄Si₃O₁₂ has rearranged, moving an atom of O by 1.2 Å. Its bare levels are that slab's, and the work is measured against it.", "The comparison with measurements had no search of the whole zone, and took every spin–orbit shift from r²SCAN, so it doesn't test how the edges of Bi₄Si₃O₁₂ are found here."]}, "run_times": ["structure search with the learned potential PET-MAD and D3 (175 atoms): 635 s on 16 vCPUs (AMD EPYC).", "r²SCAN+rVV10 potentials and edges of a bulk crystal in our DFT code, 2 runs (2 to 38 atoms): 5 to 25 s each on 16 vCPUs (AMD EPYC, Intel Xeon).", "HSE06 band edges of a bulk crystal in our DFT code (2 atoms): 9 s on 16 vCPUs (AMD EPYC).", "HSE06 band edges of a bulk crystal in our DFT code (38 atoms): 42 s on 60 vCPUs (AMD EPYC).", "r²SCAN+rVV10 relaxation of a slab in our DFT code, 3 runs (80 to 175 atoms): 37 to 403 s each on 16 vCPUs (AMD EPYC).", "r²SCAN+rVV10 single point of a slab in our DFT code, 3 runs (80 to 175 atoms): 46 to 349 s each on 16 vCPUs (AMD EPYC, Intel Xeon).", "HSE06 band edges of BeSe, at listed points and over the zone, in our DFT code (2 atoms): 7 s on 16 vCPUs (AMD EPYC).", "HSE06 band edges of Bi₄Si₃O₁₂, at listed points and over the zone, in our DFT code (38 atoms): 83 s on 16 vCPUs (Intel Xeon).", "HSE06 band edges of Bi₄Si₃O₁₂ over the zone, without and with spin–orbit coupling, each started from r²SCAN, in our DFT code (38 atoms): 3,776 s on 16 vCPUs (Intel Xeon)."]}